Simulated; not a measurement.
{"material": "P6₃/mmc Ru(10-10) on Cmc2₁ Bi₂GeO₅(110)", "family": "metals on semiconductors and insulators", "design": {"substrate": "Bi2GeO5", "film": "Ru", "fit": 1}, "method": "One abrupt interface between two stoichiometric slabs in vacuum, at 0 K, with the film strained to the substrate. Indices are on the axes of each space group's standard setting. Each crystal was relaxed beforehand in r²SCAN+rVV10 in VASP. The learned potential PET-MAD ranked its faces and endings, and with D3 chose the arrangement, and but for magnetic metals and some other magnets set the film's thinning and inner displacements and each slab's far face, which DFT holds as they are. r²SCAN+rVV10 in our DFT code (PAW, 480 eV, dipole correction) relaxed up to 6 Å on each side of the interface, and the same atoms of each slab alone, for up to three pairs of endings. The values are those of the pair with the highest work of separation less the cost of its two cuts, which is the potential's less what the bare slabs gain in DFT. Band edges are those of the unstrained bulk crystals in HSE06, plus any spin–orbit shift, lined up by the atoms' potentials in each slab's middle, and followed to the interface along any field there. The spin–orbit shifts of Bi₂GeO₅ are HSE06's own, on that build. They're how far the whole zone's edges move, against the mean potential, when the coupling is turned on.", "check_against_measurements": {"summary": "The barriers were compared with published measurements on 249 pairs, whatever face was measured and with a pair's two barriers related by its measured gap, and were 0.45 eV off for electrons and 0.53 for holes (root mean square), with the largest misses on wide gaps. Their differences between two substrates under one metal beat predicting none, though for electrons only narrowly without the gaps of over 5 eV, but those between two metals on one substrate didn't: they were 0.44 eV off against 0.38, though 70% of those measured at 0.2 eV or more had the right sign. The works were compared with those of 62 pairs, mostly from liquid drops on ceramics or glass and then raised by 28% (the median by which the solid metals' calculated surface energies exceed their liquids' measured surface tensions), and were 0.76 J/m² too high on average, most of all on nitrides, SiC and diamond, and their differences were worse than predicting none (1.04 against 0.54 J/m²). The dipole is unchecked. Where two metals' barriers were calculated to differ by 0.65 eV or more, the measured difference was typically a third of that, so a ranking of metals is the calculation's, and may not hold in real contacts. The 25 electron barriers that were calculated at 0.6 eV or less, with 1.5 eV or more for holes, were 0.5 eV too low on average. About a fifth of the library was added after this comparison: most of its magnets, ordered alloys and semimetals, every crystal of over 24 atoms, and those with Pr, Nd or a noble gas. Eleven electron barriers with those metals, seven of them Cr's, were then 0.77 eV off, or 0.43 without Cr on BN, which was 2.2 eV too low. Three more were stopped unfinished.", "properties": {"electron barrier": {"bar": "missed, with an error in a change of substrate of 0.63 eV, against a bar of 0.40 and 1.31 for predicting no change", "least_change_taken_as_resolved": "0.65 eV"}, "hole barrier": {"bar": "missed, with an error in a change of substrate of 0.80 eV, against a bar of 0.40 and 1.71 for predicting no change", "least_change_taken_as_resolved": "0.8 eV"}}, "failed": {"a barrier's change between two metals on one substrate": "an error of 0.44 eV, against a bar of 0.40 and 0.38 for predicting no change", "work of separation": "an error in a change of 1.04 J/m², against a bar of 0.45 and 0.54 for predicting no change"}}, "known_limit": "Against measurements of liquid metals on crystals with a gap, this method's works of separation did worse than predicting no change. They are those of ideal, clean faces, and can be many times the measured ones, above all on diamond, SiC and nitrides. Our DFT code often warns that a k-mesh, which is shifted off Γ, lacks the crystal's symmetry. For 107 bulk crystals with that warning, the HSE06 gaps were within 0.1 eV of VASP's. Its effect on the slabs is untested.", "warnings": ["Nothing tests how far the two crystals would react in time, or whether this interface could be grown. Other faces, endings or oxygen contents can give very different values."], "caution": "Some of these results are doubtful; see the notes after them.", "substrate": {"formula": "Bi2GeO5", "space_group": "Cmc2_1", "lattice_lengths_A": [15.671, 5.484, 5.356], "face": "(110)", "cells_in_the_ending": 1, "outer_planes_before_relaxing": "BiO, O₃ at 1.0 Å, Ge at 1.3 Å, BiO at 1.8 Å", "on_the_relaxed_bare_face": "each element's outermost atom lies at a depth of 0.0 Å for Bi, 0.4 Å for O and 1.7 Å for Ge", "hse06_gap_eV": 3.43, "r2scan_rvv10_gap_without_spin_orbit_coupling_eV": 2.92, "spin_orbit_coupling_included": true, "bare_ionisation_energy_eV": 6.01, "bare_electron_affinity_eV": 2.57}, "film": {"formula": "Ru", "space_group": "P6_3/mmc", "lattice_lengths_A": [2.699, 2.699, 4.267], "face": "(10-10)", "cells_in_the_ending": 1, "outer_planes_before_relaxing": "Ru, Ru at 0.8 Å, Ru at 2.3 Å", "note": "The lattice lengths are the unstrained crystal's, and the bare levels the strained film's.", "bare_work_function_eV": 4.87}, "fit": "4 cells of Ru(10-10) on 1 of Bi₂GeO₅(110), with [1-210] along [001], in 44.5 Å² and 104 atoms; the film is strained by −0.8% and −2.7% in the plane and +1.2% along its normal", "values": {"electron_barrier_eV": 0.79, "hole_barrier_eV": 2.64, "work_of_separation_J_per_m2": 1.76, "shortest_distance_across_A": 2.05, "interface_dipole_eV": 1.5}, "standard_errors": {}, "definitions": {"electron_barrier_eV": "The substrate's conduction edge less the Fermi level.", "hole_barrier_eV": "The Fermi level less the substrate's valence edge.", "work_of_separation_J_per_m2": "The energy to part the interface into two relaxed slabs, with the film still strained.", "shortest_distance_across_A": "The shortest distance between an atom of the substrate and one of the film.", "interface_dipole_eV": "How far joining raises the film's levels against the substrate's, from where a common vacuum level puts them."}, "search": ["the learned potential PET-MAD, with D3's dispersion, relaxed 32 placings, and has a work of separation of 1.68 J/m² for this one", "Bi₂GeO₅ ends, before relaxing and in one cell of its face, in BiO, O₃ at 1.0 Å, Ge at 1.3 Å, BiO at 1.8 Å", "Ru ends, before relaxing and in one cell of its face, in Ru, Ru at 0.8 Å, Ru at 2.3 Å"], "other_endings": [], "bonding": "shortest distance across 2.05 Å (Ru–O, the film's atom first); contacts within 1.17 times their covalent radii and 0.7 Å of both atoms' shortest: Ru–O 9.0 per nm² at 2.05–2.20 Å, Ru–Bi 2.2 per nm² at 2.64 Å", "structure": {"cell_A": [[5.356, 0.0, 0.0], [0.0, 8.301, 0.0], [0.0, 0.0, 44.8]], "symbols": "Bi O O O O Ge Bi O O Bi Ge O O O O Bi Bi O O O O Ge Bi O O Bi Ge O O O O Bi Bi O O O O Ge Bi O O Bi Ge O O O O Bi Bi O O O O Ge Bi O O Bi Ge O O O O Bi Ru Ru Ru Ru Ru Ru Ru Ru Ru Ru Ru Ru Ru Ru Ru Ru Ru Ru Ru Ru Ru Ru Ru Ru Ru Ru Ru Ru Ru Ru Ru Ru Ru Ru Ru Ru Ru Ru Ru Ru", "substrate_atoms": 64, "positions_from_the_learned_potential_A": [[4.97, 4.07, 6.58], [3.48, 5.55, 6.96], [3.79, 2.5, 7.17], [0.7, 3.33, 8.2], [3.19, 8.28, 8.27], [2.99, 6.58, 8.27], [5.09, 1.25, 8.39], [1.25, 6.26, 8.58], [3.91, 5.92, 9.67], [2.48, 3.51, 9.66], [0.28, 6.04, 10.07], [0.79, 4.55, 10.76], [4.15, 1.88, 10.19], [1.45, 1.79, 10.38], [0.46, 7.4, 11.12], [2.66, 0.08, 11.25], [5.35, 2.53, 11.93], [3.13, 3.69, 11.96], [4.14, 0.83, 12.82], [1.46, 0.8, 12.92], [3.13, 6.56, 12.97], [2.84, 4.87, 13.2], [0.02, 7.51, 13.61], [1.13, 4.69, 13.71], [3.81, 4.37, 14.64], [2.69, 1.54, 14.73], [0.17, 4.19, 15.14], [0.45, 2.5, 15.37], [4.14, 8.26, 15.42], [1.46, 8.22, 15.52], [0.45, 5.37, 16.38], [2.69, 6.51, 16.47], [0.02, 0.73, 17.05], [3.13, 1.88, 17.14], [4.14, 7.32, 18.0], [1.46, 7.29, 18.1], [3.13, 4.75, 18.14], [2.84, 3.06, 18.38], [0.02, 5.7, 18.79], [1.13, 2.88, 18.88], [3.81, 2.55, 19.81], [2.69, 8.03, 19.91], [0.17, 2.38, 20.32], [0.45, 0.69, 20.55], [4.14, 6.45, 20.6], [1.46, 6.41, 20.7], [0.5, 3.51, 21.6], [2.71, 4.69, 21.68], [0.02, 7.22, 22.18], [3.05, 0.02, 22.21], [4.17, 5.53, 23.22], [1.56, 5.43, 23.38], [3.26, 2.89, 23.17], [2.8, 1.25, 23.38], [0.02, 3.99, 24.04], [1.07, 1.26, 23.88], [3.74, 0.58, 24.75], [2.63, 6.25, 25.28], [0.11, 0.46, 25.15], [0.51, 7.11, 25.28], [4.11, 4.58, 26.05], [1.42, 4.66, 26.11], [0.22, 1.51, 26.54], [2.74, 2.82, 26.33], [0.16, 3.07, 38.22], [4.18, 5.15, 37.51], [4.17, 3.08, 35.98], [2.84, 5.15, 35.19], [0.16, 3.08, 33.61], [4.17, 5.16, 32.83], [4.18, 3.08, 31.27], [2.84, 5.16, 30.43], [0.15, 3.1, 28.99], [4.19, 5.15, 28.07], [0.16, 7.22, 38.22], [4.18, 1.0, 37.51], [4.17, 7.23, 35.98], [2.84, 1.0, 35.19], [0.16, 7.23, 33.61], [4.18, 1.0, 32.83], [4.17, 7.22, 31.25], [2.84, 1.0, 30.44], [0.14, 7.17, 28.92], [4.22, 0.99, 28.19], [2.84, 3.07, 38.22], [1.5, 5.15, 37.51], [1.5, 3.08, 35.98], [0.16, 5.15, 35.19], [2.83, 3.08, 33.61], [1.5, 5.16, 32.82], [1.49, 3.08, 31.26], [0.15, 5.15, 30.47], [2.83, 3.1, 28.97], [1.46, 5.17, 28.11], [2.84, 7.22, 38.22], [1.5, 1.0, 37.51], [1.5, 7.23, 35.98], [0.16, 1.0, 35.19], [2.83, 7.23, 33.61], [1.49, 1.0, 32.83], [1.5, 7.22, 31.24], [0.15, 1.0, 30.49], [2.84, 7.23, 28.89], [1.46, 0.95, 28.23]], "relaxed_positions_A": [[4.97, 4.07, 6.58], [3.48, 5.55, 6.96], [3.79, 2.5, 7.17], [0.7, 3.33, 8.2], [3.19, 8.28, 8.27], [2.99, 6.58, 8.27], [5.09, 1.25, 8.39], [1.25, 6.26, 8.58], [3.91, 5.92, 9.67], [2.48, 3.51, 9.66], [0.28, 6.04, 10.07], [0.79, 4.55, 10.76], [4.15, 1.88, 10.19], [1.45, 1.79, 10.38], [0.46, 7.4, 11.12], [2.66, 0.08, 11.25], [5.35, 2.53, 11.93], [3.13, 3.69, 11.96], [4.14, 0.83, 12.82], [1.46, 0.8, 12.92], [3.13, 6.56, 12.97], [2.84, 4.87, 13.2], [0.02, 7.51, 13.61], [1.13, 4.69, 13.71], [3.81, 4.37, 14.64], [2.69, 1.54, 14.73], [0.17, 4.19, 15.14], [0.45, 2.5, 15.37], [4.14, 8.26, 15.42], [1.46, 8.22, 15.52], [0.45, 5.37, 16.38], [2.69, 6.51, 16.47], [0.02, 0.73, 17.05], [3.13, 1.88, 17.14], [4.14, 7.32, 18.0], [1.46, 7.29, 18.1], [3.13, 4.75, 18.14], [2.84, 3.06, 18.38], [0.02, 5.7, 18.79], [1.13, 2.88, 18.88], [3.81, 2.55, 19.81], [2.69, 8.03, 19.91], [0.17, 2.38, 20.32], [0.45, 0.69, 20.55], [4.14, 6.45, 20.6], [1.46, 6.41, 20.7], [0.49, 3.52, 21.59], [2.72, 4.69, 21.66], [0.03, 7.21, 22.18], [3.03, 0.01, 22.2], [4.17, 5.52, 23.2], [1.55, 5.42, 23.35], [3.28, 2.89, 23.14], [2.8, 1.26, 23.36], [0.03, 3.99, 24.03], [1.09, 1.28, 23.88], [3.75, 0.6, 24.73], [2.65, 6.26, 25.25], [0.12, 0.45, 25.13], [0.51, 7.1, 25.21], [4.12, 4.61, 26.07], [1.43, 4.68, 26.12], [0.22, 1.48, 26.54], [2.76, 2.82, 26.35], [0.15, 3.1, 38.26], [4.17, 5.17, 37.55], [4.17, 3.1, 36.02], [2.83, 5.17, 35.23], [0.15, 3.1, 33.65], [4.16, 5.17, 32.87], [4.17, 3.1, 31.28], [2.83, 5.2, 30.49], [0.14, 3.13, 29.0], [4.18, 5.19, 28.06], [0.15, 7.25, 38.26], [4.17, 1.02, 37.55], [4.17, 7.25, 36.02], [2.83, 1.02, 35.23], [0.15, 7.25, 33.65], [4.17, 1.03, 32.88], [4.16, 7.25, 31.28], [2.83, 1.03, 30.46], [0.13, 7.17, 28.96], [4.22, 1.01, 28.21], [2.83, 3.1, 38.26], [1.49, 5.17, 37.55], [1.49, 3.1, 36.02], [0.15, 5.17, 35.23], [2.83, 3.1, 33.65], [1.49, 5.17, 32.86], [1.48, 3.1, 31.28], [0.14, 5.18, 30.52], [2.82, 3.17, 28.97], [1.45, 5.21, 28.1], [2.83, 7.25, 38.26], [1.49, 1.02, 37.55], [1.49, 7.25, 36.02], [0.15, 1.02, 35.23], [2.83, 7.25, 33.65], [1.49, 1.03, 32.87], [1.5, 7.25, 31.28], [0.15, 1.01, 30.53], [2.83, 7.23, 28.93], [1.45, 0.97, 28.24]], "largest_force_eV_per_A": 0.056}, "notes_on_the_results": {"warnings": ["The comparison with measurements had no search of the whole zone, and took every spin–orbit shift from r²SCAN, so it doesn't test how the edges of Bi₂GeO₅ are found here."]}, "run_times": ["structure search with the learned potential PET-MAD and D3 (104 atoms): 284 s on 16 vCPUs (AMD EPYC).", "r²SCAN+rVV10 potentials and edges of a bulk crystal in our DFT code (16 atoms): 19 s on 16 vCPUs (AMD EPYC).", "HSE06 band edges of a bulk crystal in our DFT code (16 atoms): 34 s on 16 vCPUs (Intel Xeon).", "r²SCAN+rVV10 relaxation of a slab in our DFT code, 3 runs (40 to 104 atoms): 56 to 482 s each on 16 vCPUs (AMD EPYC, Intel Xeon).", "r²SCAN+rVV10 single point of a slab in our DFT code, 3 runs (40 to 104 atoms): 42 to 401 s each on 16 vCPUs (Intel Xeon).", "HSE06 band edges of Bi₂GeO₅, at listed points and over the zone, in our DFT code (16 atoms): 24 s on 16 vCPUs (Intel Xeon).", "HSE06 band edges of Bi₂GeO₅ over the zone, without and with spin–orbit coupling, each started from r²SCAN, in our DFT code (16 atoms): 368 s on 16 vCPUs (Intel Xeon)."]}